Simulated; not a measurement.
{"step": "AlH2(EtCp)* → AlH(EtCp)* + H*", "abbreviations": {"EtCp": "ethylcyclopentadienyl, C7H9"}, "face": "CoAl(110)", "method": "r²SCAN+rVV10 single points in two plane-wave PAW programs, our DFT code and VASP 6.6.1 (at 600 eV, mostly on its GW or hard potentials, with real-space projectors and from a rough start in RPBE), on a saddle and the minima on its two sides, as rev-vdW-DF2 made them from a learned potential's path. They share the slab of 64 atoms, the k-mesh and the smearing. Both values are without spin, so that they can be compared. rev-vdW-DF2 found no moment at the saddle, though r²SCAN may have a lower, magnetic state. The minima needn't be the lowest states of the reactants and products, and a star marks what is adsorbed. This tests the programs, and says nothing of the functional's own error.", "bonded": {"before": "Al to 2 Al and 2 Co; C to 1 Co (×2); C to 1 Al and 1 Co (×2); C to 1 Al; H to 1 Co", "top": "Al to 2 Al and 2 Co; C to 1 Co (×2); C to 1 Al and 1 Co (×2); C to 1 Al; H to 1 Co", "after": "Al to 2 Al and 2 Co; C to 1 Co (×2); C to 1 Al and 1 Co (×2); C to 1 Al; H to 2 Co"}, "top_above_the_minimum_before_it_eV": {"our DFT code": 0.056, "VASP": 0.055, "difference": "0.001 eV, of values near zero"}, "top_above_the_minimum_after_it_eV": {"our DFT code": 0.059, "VASP": 0.055, "difference": "0.004 eV, of values near zero"}, "run_times": ["r²SCAN+rVV10 single point on a slab in our DFT code, with a search for lower electronic states, 3 runs (83 atoms): 82 to 101 s each on 16 vCPUs (AMD EPYC)."]}